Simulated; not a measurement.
{"formula": "YRhPdGe2", "space_group": "P4/nmm", "property": "orbital make-up of the electronic states", "method": {"name": "r²SCAN, with Löwdin's projections of the states", "program": "our DFT code", "known_error": "In our tests on 61 crystals, our DFT code and VASP agreed within 0.05 eV on a centre and 1 point on a share nine times in ten, but another choice of orbitals often changes a share by 10 to 60% of itself, and typically moves a centre by 0.1 eV, or by 0.3 for an early metal's d and 0.7 for a metal's p."}, "notes": ["Our DFT code projects the states on free atoms' orbitals, made orthogonal by Löwdin's method, and our own script averages over energy, so counts and shares are approximate.", "A shell's centre is the mean energy of the middle 80% of its filled states, over all its element's atoms, and its marks are the means around their 10% and 90% points. Its count includes its share of the bonds, so a formally empty shell has one too.", "Energies are from the Fermi level, and states are counted down to −12 eV, or −17 for Y 4d, Ge 4s and Ge 4p. A shell may have gaps between its marks, so its centre is a mean and needn't be a level. Weight in a distant band can pull a mark far out, and the centre too.", "Densities of states are of both spins, and are converged to about 5%, except beside narrow peaks and in dips. Those at the Fermi level are averaged over about 0.1 eV, so beside a steep edge they take in its tail.", "The rest of the states lies in shells that aren't named, such as most elements' outer s, or in no orbital, as between the atoms. Most metals' empty p shells aren't projected on, so their neighbours' counts and shares take in part of that weight.", "The d shell of Y is wide enough to take in part of the neighbours' states, so its weight in the filled states and at the Fermi level can be too high."], "structure": {"origin_choice": 2, "cell": {"a": 4.129, "c": 10.487}, "sites": [["Y", "2c", 0.25, 0.25, 0.2461], ["Rh", "2a", 0.75, 0.25, 0], ["Pd", "2c", 0.25, 0.25, 0.641], ["Ge", "2b", 0.75, 0.25, 0.5], ["Ge", "2c", 0.25, 0.25, 0.8733]], "relaxed_in": "r²SCAN", "starting_structure": "a guess, made by putting other elements into another crystal's structure, and relaxing or resizing it with learned potentials"}, "values": {"filled_shells": {"Y 4d": {"electrons_per_atom": 1.9, "centre_eV": -2.68, "lower_mark_eV": -7.7, "upper_mark_eV": -0.4}, "Rh 4d": {"electrons_per_atom": 8.4, "centre_eV": -3.02, "lower_mark_eV": -5.1, "upper_mark_eV": -1.4}, "Pd 4d": {"electrons_per_atom": 9.2, "centre_eV": -4.01, "lower_mark_eV": -5.6, "upper_mark_eV": -2.2}, "Ge 4s": {"electrons_per_atom": 1.4, "centre_eV": -9.22, "lower_mark_eV": -11.1, "upper_mark_eV": -3.2}, "Ge 4p": {"electrons_per_atom": 2.8, "centre_eV": -3.71, "lower_mark_eV": -6.4, "upper_mark_eV": -0.8}}, "states_at_the_fermi_level_per_eV_per_atom": 0.36, "mean_states_per_eV_per_atom_in_ranges_from_the_fermi_level": {"−1.5 to 0 eV": 0.47, "−0.3 to 0 eV": 0.34, "0 to 0.3 eV": 0.41, "0 to 1.5 eV": 0.46}, "shares_at_the_fermi_level_percent": {"Y 4d": 33, "Ge 4p": 29, "Rh 4d": 16, "Pd 4d": 10, "Ge 4s": 6, "the rest": 6}, "states_at_the_fermi_level_per_eV_per_atom_of_its_element": {"Y 4d": 0.6, "Rh 4d": 0.3, "Pd 4d": 0.18, "Ge 4s": 0.055, "Ge 4p": 0.26}}, "ground_state": {"method": "r²SCAN", "program": "our DFT code", "energy_above_hull_meV_per_atom": 24, "magnetic_order": "none"}, "notes_on_the_results": {"notes": ["Within 1.5 eV of the Fermi level the density of states, per eV and atom and averaged over about 0.1 eV, is highest (0.65) at +0.75 eV. Within 1.5 eV of the Fermi level it is lowest (0.32) at −0.25 eV."]}, "run_times": {"this_property": ["Our DFT code, r²SCAN single point with density of states (10 atoms, 324 k-points, 1,792-point k-mesh for the density of states): 19 s on 16 vCPUs (AMD EPYC)."]}}